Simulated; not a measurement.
{"formula": "Sc5Sn2Sb2", "space_group": "Cmce", "property": "Bader charges", "method": {"name": "r²SCAN, with Bader's analysis of the density", "program": "our DFT code", "known_error": "In our tests on over 100 crystals, our DFT code's and VASP's mean charges of an element differed by 0.01 e in the median, and by about 0.3 e at most, in perchlorates, where our DFT code's match a calculation with all the electrons."}, "notes": ["A Bader charge is not an oxidation state: in a salt it's usually smaller, and in an alloy it also counts how the atoms share the space.", "Our own script averages the atoms' charges, and gives any maximum of the density on a bond between two like atoms of a non-metal or metalloid to those atoms.", "Electrons between the atoms, as in an electride, count as an atom's unless the density has a maximum there.", "The values leave out spin–orbit coupling."], "caution": "The crystal's structure or ground state is in some doubt; see the notes after the results.", "structure": {"cell": {"a": 14.51, "b": 7.705, "c": 7.713}, "sites": [["Sc", "4a", 0, 0, 0], ["Sc", "16g", 0.1352, 0.1632, 0.337], ["Sn", "8f", 0, 0.1394, 0.6384], ["Sb", "8d", 0.2029, 0, 0]], "relaxed_in": "r²SCAN", "starting_structure": "a guess, made by putting other elements into another crystal's structure, and relaxing or resizing it with learned potentials"}, "values": {"mean_charges_e": {"Sc": 1.47, "Sn": -1.85, "Sb": -1.82}, "mean_basin_volumes_Å3": {"Sc": 13.0, "Sn": 35.2, "Sb": 40.1}}, "ground_state": {"method": "r²SCAN", "program": "our DFT code", "energy_above_hull_meV_per_atom": 0, "magnetic_order": "ferromagnetic"}, "notes_on_the_results": {"notes": ["The remaining notes are on the crystal's structure and ground state.", "DFT often gives a metal weak moments that the real one lacks, so this one's may not be real."]}, "run_times": {"this_property": ["Our DFT code, r²SCAN single point with Bader charges (18 atoms, 200 k-points, spin-polarised): 82 s on 16 vCPUs (AMD EPYC)."]}}